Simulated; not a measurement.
{"film": "amorphous Ga–Zn oxide (Ga:Zn = 1:5)", "defect": "an oxygen vacancy", "series": "Oxygen vacancies in amorphous Ga–Zn oxide (Ga:Zn = 1:5), from site to site", "method": "Plane-wave PAW DFT in our DFT code, at the one k-point (¼, ¼, ¼) and at the film's own fixed lattice. r²SCAN found the structures, with the middle of a smooth cutoff at 330 eV in the searches and then at 540 eV. HSE06, DD-PBE0 and HISS are single points at those structures, at 510 eV. DD-PBE0 has 1/ε∞ = 0.288 of exact exchange, by the film's calculated ε∞, and HISS is a double range-separated hybrid. An even number of electrons was relaxed without spin, and then tested for a lower magnetic state in r²SCAN, but in the hybrids only at saddles with a narrow gap. \"HSE06, relaxed\" is no single point, but has each structure converged again in HSE06. At each charge DFT relaxed starting structures about the site, and for a full shell that stayed there a learned potential proposed more. The lowest form at the site was taken, which needn't be the lowest in the cell. Where hops were searched, it then settled, step by step, into any lower minimum that it reaches with its electrons kept, either over less than 0.2 eV or, if that minimum is no hop away, by a way no higher than its lowest hop. Values are for the settled form unless they say otherwise. A vacancy lies at that O site of the perfect film which is left over when all O are matched to those by the least movement, so it can move while trapped electrons stay on some of the same metals. An ionised one often settles at another site, and its main level then includes that move. Annealing, which wasn't done, would let an ionised one find lower sites and the glass close up further about it, and so raise its levels. A hop moves an O or H by over 1.5 Å to another site, or changes what an H is bonded to. It keeps any trapped electrons at every minimum and saddle on its way, and in r²SCAN has a barrier back of at least 0.15 eV. Its barrier is r²SCAN's highest saddle over the start, with no zero-point energy or correction for images. Where it has several, those within 0.1 eV of that one were tested too, and some lower ones, as where its prefactor is large. Its rate adds the waiting time over any of them that lengthens the wait by a quarter or more in some method. An untested one may still be the slowest. A rate is along that one way, and counts no time in any minimum but the start. A hop's end may fall further. A single hop may be undone, so these aren't the activation energies of diffusion. Climbing-image nudged elastic bands (NEBs) ran towards the likeliest neighbouring minima. A saddle was sought at each hump, and any that converged was relaxed down both sides, until saddles, or NEBs with no hump, joined the two ends, or a few rounds had run. The lowest hops found are given, with each sort of end in turn. Rates are from harmonic transition-state theory with quantum modes and no thermal expansion, times Skodje and Truhlar's tunnelling factor for a parabolic barrier. A prefactor is one saddle's rate divided by exp(−barrier/kT), so it includes the zero-point energy, which the barrier leaves out. Every method's rate has r²SCAN's prefactor, in which any other mode within 15 cm⁻¹ of zero counts as 15. The modes are the whole cell's, at the lower cutoff. Structures and charges are r²SCAN's. In, Ga and Zn count as bonded to O within 2.65, 2.35 and 2.5 Å, and to H within 2.45, 2.2 and 2.25. A bond to O is broken or made if it passes that by 0.15 Å on both sides. Coordinates are in Å from the O, the vacant site, the H or the middle of two H.", "film's_making": "The film is modelled by 7 cubic, periodic and stoichiometric cells of 150 atoms, with no surface and no hydrogen of their own. A learned potential cooled each from a melt, at 30 K/ps from 1,900 to 700 K, at no pressure. Most compositions were cooled more slowly, but those like this one then tend to crystallise. 1 more of this film's cells was dropped for beginning to crystallise. r²SCAN relaxed the cells to zero pressure, though a cube keeps a shear stress of about 1 GPa, and aged them: it put a vacancy (neutral, and +2) or a proton at each O, or a hydride beside each metal atom, relaxed, undid that and relaxed again, and kept any form that was over 0.04 eV lower with no O–O or metal–metal bond. A wider search can still find lower ones. A sputtered or ALD film isn't made so, and its structure may differ.", "known_errors": "At 34 sites r²SCAN's search was repeated with twice the effort and another seed. Of their 50 lowest barriers, 37 stayed within 0.05 eV. The rest moved by a median of 24%, and three several-fold, mostly as the defect began in another form. At the full cutoff and with opposite finite differences, 12 hops' r²SCAN prefactors moved by 0.08 of a decade (root mean square; 20%), but the harmonic approximation itself wasn't tested. Converged again in cells eight times as large, in r²SCAN at the lower cutoff, 61 barriers moved by 0.10 eV (root mean square; 12% of their mean), and most where the defect rearranges the film widely. Nine more had saddles whose filled level lay over r²SCAN's conduction edge or within 0.3 eV of it, and at least four of those ionised. Even with their electrons kept at the defect, the nine fell by 25% on average (17% in HSE06 at those structures), and two by over 75%. At the same structures, 31 r²SCAN barriers differed in VASP by 0.05 eV (root mean square; 6%). Against the RPA at the same structures, 36 barriers of defects with H were on average 12% lower in r²SCAN, and 7 to 8% in HSE06 and DD-PBE0, while HISS's scattered by 12%. For 24 of bare vacancies, the root mean square difference was 5% in HSE06 and DD-PBE0, 10% in r²SCAN and 14% in HISS. ", "lab_check": "We found no measured barrier or rate that is known to be this defect's, so these values are unchecked. Models of films' anneals and transistors' drift that were built on like calculations have missed their tests against measurements.", "cell": {"atoms": "Ga12 Zn60 O78", "side_Å": 12.43, "film's_density_g/cm³": 5.27}, "site": "cell 2, site 142 (Zn4), an O that was chosen at random, apart from its cell's others", "charges": [{"charge": "+2", "start": {"vacant_O_site_in_the_perfect_film,_which_isn't_the_chosen_one": {"its_metals_(and_how_many_O_each_has)": "Ga at 1.83 Å (4 O), Zn at 1.93 Å (4 O), Zn at 1.98 Å (4 O)", "Bader_charge_e": -1.31, "electron's_potential_energy_over_the_mean_at_O_eV": 0.21}}, "search": "20 relaxations at neighbouring places, 57 NEBs and 52 saddles", "hops": [{"hop": "the vacancy moves", "saddles_on_the_way": 1, "film's_change": {"furthest_move": "O by 2.86 Å", "move_over_0.5_Å": "2 O and 3 Zn", "bonds_broken": "2 Zn–O", "bonds_made": "1 Zn–O"}, "saddle": {"its_unstable_mode_moves_most": "O", "moving_O's_metals": "Zn at 1.77 Å (3 O), Zn at 1.82 Å (4 O)", "atoms_within_3.5_Å_of_the_moving_O_xyz": "O 0.00 0.00 0.00; Zn 0.16 -1.67 0.56; Zn -0.01 0.50 -1.75; O -0.70 1.39 2.40; O -0.04 -1.75 2.50; Ga -1.03 -0.27 2.97; O -1.73 -0.19 -2.65; O 1.67 0.26 -2.84; O 0.32 2.53 -2.16; Zn 0.89 2.37 2.22", "imaginary_wavenumber_cm⁻¹": 89}, "end": {"metals_about_the_emptied_site": "Zn4"}, "end_over_the_start_eV": {"r²SCAN": 0.49, "HSE06": 0.53, "DD-PBE0": 0.58, "HISS": 0.72, "HSE06, relaxed": 0.53}, "barrier_eV": {"r²SCAN": 0.93, "HSE06": 0.98, "DD-PBE0": 1.0, "HISS": 1.03, "HSE06, relaxed": 0.98}, "barrier's_range_across_methods": {"eV": 0.1, "percent_of_their_mean": 10}, "zero-point_change_eV": 0.0, "rates": {"100 °C": {"prefactor_THz": 6.1, "log10_of_the_rate_per_second": {"r²SCAN": 0.2, "HSE06": -0.5, "DD-PBE0": -0.7, "HISS": -1.2, "HSE06, relaxed": -0.4}, "range_in_decades": 1.3}, "250 °C": {"prefactor_THz": 6.4, "log10_of_the_rate_per_second": {"r²SCAN": 3.8, "HSE06": 3.4, "DD-PBE0": 3.2, "HISS": 2.9, "HSE06, relaxed": 3.4}, "range_in_decades": 0.9}, "400 °C": {"prefactor_THz": 6.6, "log10_of_the_rate_per_second": {"r²SCAN": 5.8, "HSE06": 5.5, "DD-PBE0": 5.4, "HISS": 5.1, "HSE06, relaxed": 5.5}, "range_in_decades": 0.7}}}, {"hop": "the vacancy moves", "saddles_on_the_way": 1, "film's_change": {"furthest_move": "O by 2.80 Å", "move_over_0.5_Å": "4 O, 7 Zn and 1 Ga", "bonds_broken": "2 Ga–O and 5 Zn–O", "bonds_made": "2 Ga–O and 7 Zn–O"}, "saddle": {"its_unstable_mode_moves_most": "O", "moving_O's_metals": "Zn at 1.90 Å (4 O), Zn at 1.96 Å (4 O), Zn at 2.00 Å (4 O)", "atoms_within_3.5_Å_of_the_moving_O_xyz": "O 0.00 0.00 0.00; Zn 0.46 -0.77 1.67; Zn 0.83 -0.15 -1.77; Zn -0.76 1.75 0.57; Ga -1.48 -2.17 -0.24; O -1.57 2.08 -1.19; O -2.79 -0.62 0.30; O -0.79 -2.39 1.44; O 2.82 -0.08 -1.25; Zn -2.79 0.70 -1.17; O 2.25 -1.49 1.90; O 0.87 1.54 -2.83; O -2.05 1.78 2.04; O 0.63 -1.63 -2.97", "imaginary_wavenumber_cm⁻¹": 81}, "end": {"metals_about_the_emptied_site": "Zn3"}, "end_over_the_start_eV": {"r²SCAN": 1.27, "HSE06": 1.28, "DD-PBE0": 1.28, "HISS": 1.35, "HSE06, relaxed": 1.28}, "barrier_eV": {"r²SCAN": 2.33, "HSE06": 2.39, "DD-PBE0": 2.45, "HISS": 2.63, "HSE06, relaxed": 2.39}, "barrier's_range_across_methods": {"eV": 0.3, "percent_of_their_mean": 12}, "zero-point_change_eV": -0.04, "rates": {"100 °C": {"prefactor_THz": 67.0, "log10_of_the_rate_per_second": {"r²SCAN": -17.6, "HSE06": -18.5, "DD-PBE0": -19.2, "HISS": -21.6, "HSE06, relaxed": -18.5}, "range_in_decades": 4.1}, "250 °C": {"prefactor_THz": 61.0, "log10_of_the_rate_per_second": {"r²SCAN": -8.6, "HSE06": -9.3, "DD-PBE0": -9.8, "HISS": -11.5, "HSE06, relaxed": -9.3}, "range_in_decades": 2.9}, "400 °C": {"prefactor_THz": 58.0, "log10_of_the_rate_per_second": {"r²SCAN": -3.6, "HSE06": -4.2, "DD-PBE0": -4.5, "HISS": -5.9, "HSE06, relaxed": -4.2}, "range_in_decades": 2.3}}}, {"hop": "the vacancy moves", "saddles_on_the_way": 1, "film's_change": {"furthest_move": "O by 2.61 Å", "move_over_0.5_Å": "4 O, 2 Ga and 5 Zn", "bonds_broken": "2 Ga–O and 4 Zn–O", "bonds_made": "1 Ga–O and 4 Zn–O"}, "saddle": {"its_unstable_mode_moves_most": "O", "moving_O's_metals": "Ga at 1.75 Å (3 O), Zn at 1.86 Å (3 O)", "atoms_within_3.5_Å_of_the_moving_O_xyz": "O 0.00 0.00 0.00; Ga 0.07 1.73 0.26; Zn 1.18 -0.56 -1.32; O 0.33 2.77 -1.22; O -0.22 2.52 1.83; O 1.80 -2.30 -1.19; Zn -3.09 -1.15 0.04; O 1.88 0.59 -2.70; Zn 0.37 1.80 -2.97", "imaginary_wavenumber_cm⁻¹": 60}, "end": {"metals_about_the_emptied_site": "GaZn2"}, "end_over_the_start_eV": {"r²SCAN": 2.25, "HSE06": 2.33, "DD-PBE0": 2.38, "HISS": 2.57, "HSE06, relaxed": 2.32}, "barrier_eV": {"r²SCAN": 2.46, "HSE06": 2.47, "DD-PBE0": 2.51, "HISS": 2.63, "HSE06, relaxed": 2.47}, "barrier's_range_across_methods": {"eV": 0.17, "percent_of_their_mean": 7}, "zero-point_change_eV": 0.01, "rates": {"100 °C": {"prefactor_THz": 14.0, "log10_of_the_rate_per_second": {"r²SCAN": -20.1, "HSE06": -20.2, "DD-PBE0": -20.7, "HISS": -22.4, "HSE06, relaxed": -20.3}, "range_in_decades": 2.3}, "250 °C": {"prefactor_THz": 17.0, "log10_of_the_rate_per_second": {"r²SCAN": -10.5, "HSE06": -10.6, "DD-PBE0": -10.9, "HISS": -12.2, "HSE06, relaxed": -10.6}, "range_in_decades": 1.7}, "400 °C": {"prefactor_THz": 18.0, "log10_of_the_rate_per_second": {"r²SCAN": -5.2, "HSE06": -5.3, "DD-PBE0": -5.5, "HISS": -6.5, "HSE06, relaxed": -5.3}, "range_in_decades": 1.3}}}], "notes": ["The search ended while the defect was still finding lower forms, so few of this one's hops were tried."]}, {"charge": "0", "start": {"vacant_O_site_in_the_perfect_film": {"its_metals_(and_how_many_O_each_has)": "Zn at 1.93 Å (4 O), Zn at 1.95 Å (4 O), Zn at 1.95 Å (4 O), Zn at 2.02 Å (4 O)", "Bader_charge_e": -1.28, "electron's_potential_energy_over_the_mean_at_O_eV": -0.35}}, "search": "13 relaxations at neighbouring places, 28 NEBs and 25 saddles", "ionising": "It can give electrons to the conduction band. In r²SCAN the lowest such way found has its top 1.38 eV over the start. That is only an upper bound, and has no rate, since the band lies well over its true edge at this k-point.", "hops": [{"hop": "the vacancy moves", "saddles_on_the_way": 3, "film's_change": {"furthest_move": "O by 1.74 Å", "move_over_0.5_Å": "8 O, 6 Zn and 2 Ga", "bonds_broken": "7 Zn–O", "bonds_made": "10 Zn–O"}, "saddle": {"its_unstable_mode_moves_most": "O", "moving_O's_metals": "Zn at 1.89 Å (4 O), Zn at 1.98 Å (3 O), Zn at 2.15 Å (4 O)", "atoms_within_3.5_Å_of_the_moving_O_xyz": "O 0.00 0.00 0.00; Zn -1.74 0.71 0.23; Zn 1.48 0.87 0.98; Zn 1.09 -1.76 0.58; Zn -0.32 -0.10 2.72; O -1.94 -0.76 1.82; O 1.24 -2.16 -1.35; Zn -0.57 -1.93 -2.03; O 2.62 1.01 -0.63; Ga -1.80 -2.37 0.77; Zn 1.44 1.75 -2.20; O -2.53 1.15 -1.58; Zn 2.68 -0.78 -1.57; O -0.20 -2.98 1.33; O -2.11 -2.32 -1.01; O 1.53 2.77 1.46", "imaginary_wavenumber_cm⁻¹": 36}, "end": {"trapped_electrons": {"of_the_highest_filled_level": "Zn with 3 O has 19% (and gains 0.58 e), Zn with 3 O has 16% (and gains 0.43 e)", "closest_of_those_metals": "Zn–Zn at 2.57 Å, against 3.47 in the perfect film"}, "metals_about_the_emptied_site": "Zn4"}, "end_over_the_start_eV": {"r²SCAN": 0.25, "HSE06": 0.25, "DD-PBE0": 0.25, "HISS": 0.34, "HSE06, relaxed": 0.25}, "barrier_eV": {"r²SCAN": 0.51, "HSE06": 0.49, "DD-PBE0": 0.49, "HISS": 0.59, "HSE06, relaxed": 0.5}, "barrier's_range_across_methods": {"eV": 0.11, "percent_of_their_mean": 21}, "zero-point_change_eV": 0.0, "rates": {"100 °C": {"prefactor_THz": 9.1, "log10_of_the_rate_per_second": {"r²SCAN": 6.1, "HSE06": 6.4, "DD-PBE0": 6.3, "HISS": 4.9, "HSE06, relaxed": 6.2}, "range_in_decades": 1.5}, "250 °C": {"prefactor_THz": 9.2, "log10_of_the_rate_per_second": {"r²SCAN": 8.1, "HSE06": 8.3, "DD-PBE0": 8.2, "HISS": 7.2, "HSE06, relaxed": 8.2}, "range_in_decades": 1.0}, "400 °C": {"prefactor_THz": 9.2, "log10_of_the_rate_per_second": {"r²SCAN": 9.2, "HSE06": 9.3, "DD-PBE0": 9.3, "HISS": 8.5, "HSE06, relaxed": 9.2}, "range_in_decades": 0.8}}}]}], "note_on_the_runs": "A run of rough relaxations has up to four, with the time of all and the steps of the longest.", "run_times": ["rough r²SCAN relaxations of a search, in our DFT code, 10 runs (149 atoms): 128 to 1,306 s each on 4 vCPUs (AMD EPYC, Intel Xeon).", "rough r²SCAN bands, with their saddles and descents, in our DFT code, 58 runs (149 atoms): 85 to 5,121 s each on 8 vCPUs (AMD EPYC, Intel Xeon).", "rough r²SCAN bands, with their saddles and descents, in our DFT code, 27 runs (149 atoms): 171 to 3,129 s each on 4 vCPUs (AMD EPYC, Intel Xeon).", "r²SCAN saddle search and single point, in our DFT code, 5 runs (149 atoms): 162 to 371 s each on 8 vCPUs (AMD EPYC, Intel Xeon).", "single points in HSE06, DD-PBE0, HISS, with the search for lower states, in our DFT code, 8 runs (149 atoms): 36 to 54 s each on one H100.", "HSE06 saddle search and single point, in our DFT code, 4 runs (149 atoms): 21 to 37 s each on one H100.", "r²SCAN relaxation and single point, in our DFT code, 4 runs (149 atoms): 148 to 294 s each on 8 vCPUs (AMD EPYC, Intel Xeon).", "HSE06 relaxation and single point, in our DFT code, 4 runs (149 atoms): 18 to 28 s each on one H100.", "the whole cell's rough r²SCAN force constants, by finite differences, in our DFT code, 6 runs (149 atoms): 131 to 173 s each on one H100."]}